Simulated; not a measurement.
{"material": "P4/mmm FePd(100) on P-4m2 InGaSb₂(100) [zincblende (110)]", "family": "metals on semiconductors and insulators", "design": {"substrate": "InGaSb2", "film": "FePd", "fit": 1}, "method": "One abrupt interface between two stoichiometric slabs in vacuum, at 0 K, with the film strained to the substrate. Indices are on the axes of each space group's standard setting. Each crystal was relaxed beforehand in r²SCAN+rVV10 in VASP. The learned potential PET-MAD ranked its faces and endings, and with D3 chose the arrangement, and but for magnetic metals and some other magnets set the film's thinning and inner displacements and each slab's far face, which DFT holds as they are. r²SCAN+rVV10 in our DFT code (PAW, 480 eV, dipole correction) relaxed up to 6 Å on each side of the interface, and the same atoms of each slab alone, for up to three pairs of endings. The values are those of the pair with the highest work of separation less the cost of its two cuts, which is the potential's less what the bare slabs gain in DFT. Band edges are those of the unstrained bulk crystals in HSE06, plus any spin–orbit shift from r²SCAN in VASP, lined up by the atoms' potentials in each slab's middle, and followed to the interface along any field there.", "check_against_measurements": {"summary": "The barriers were compared with published measurements on 249 pairs, whatever face was measured and with a pair's two barriers related by its measured gap, and were 0.45 eV off for electrons and 0.53 for holes (root mean square), with the largest misses on wide gaps. Their differences between two substrates under one metal beat predicting none, though for electrons only narrowly without the gaps of over 5 eV, but those between two metals on one substrate didn't: they were 0.44 eV off against 0.38, though 70% of those measured at 0.2 eV or more had the right sign. The works were compared with those of 62 pairs, mostly from liquid drops on ceramics or glass and then raised by 28% (the median by which the solid metals' calculated surface energies exceed their liquids' measured surface tensions), and were 0.76 J/m² too high on average, most of all on nitrides, SiC and diamond, and their differences were worse than predicting none (1.04 against 0.54 J/m²). The dipole is unchecked. Where two metals' barriers were calculated to differ by 0.65 eV or more, the measured difference was typically a third of that, so a ranking of metals is the calculation's, and may not hold in real contacts. The 25 electron barriers that were calculated at 0.6 eV or less, with 1.5 eV or more for holes, were 0.5 eV too low on average. About a fifth of the library was added after this comparison: most of its magnets, ordered alloys and semimetals, every crystal of over 24 atoms, and those with Pr, Nd or a noble gas. Eleven electron barriers with those metals, seven of them Cr's, were then 0.77 eV off, or 0.43 without Cr on BN, which was 2.2 eV too low. Three more were stopped unfinished.", "properties": {"electron barrier": {"bar": "missed, with an error in a change of substrate of 0.63 eV, against a bar of 0.40 and 1.31 for predicting no change", "least_change_taken_as_resolved": "0.65 eV"}, "hole barrier": {"bar": "missed, with an error in a change of substrate of 0.80 eV, against a bar of 0.40 and 1.71 for predicting no change", "least_change_taken_as_resolved": "0.8 eV"}}, "failed": {"a barrier's change between two metals on one substrate": "an error of 0.44 eV, against a bar of 0.40 and 0.38 for predicting no change", "work of separation": "an error in a change of 1.04 J/m², against a bar of 0.45 and 0.54 for predicting no change"}}, "known_limit": "Against measurements of liquid metals on crystals with a gap, this method's works of separation did worse than predicting no change. They are those of ideal, clean faces, and can be many times the measured ones, above all on diamond, SiC and nitrides.", "warnings": ["r²SCAN often makes a magnetic metal's moments too large, as it may FePd's.", "Under this face, InGaSb₂'s ordered cell has planes with unlike shares of In and Ga, where a random alloy's are alike. So its bare levels and the values belong to this ordering and ending, and needn't be the alloy's.", "InGaSb₂ is a small ordered cell, which stands for a crystal whose mixed atoms are usually disordered. Its gap and band edges may differ from a random one's by a few tenths of an eV.", "Nothing tests how far the two crystals would react in time, or whether this interface could be grown. Other faces, endings or oxygen contents can give very different values."], "caution": "Some of these results are doubtful; see the notes after them.", "substrate": {"formula": "InGaSb2", "space_group": "P-4m2", "lattice_lengths_A": [4.445, 4.445, 6.388], "face": "(100)", "cells_in_the_ending": 1, "outer_planes_before_relaxing": "GaSb, InSb at 2.2 Å", "on_the_relaxed_bare_face": "each element's outermost atom lies at a depth of 0.0 Å for Sb, 0.9 Å for Ga and 2.4 Å for In", "hse06_gap_eV": 0.11, "r2scan_rvv10_gap_without_spin_orbit_coupling_eV": 0.06, "spin_orbit_coupling_included": true, "bare_ionisation_energy_eV": 4.59, "bare_electron_affinity_eV": 4.47}, "film": {"formula": "FePd", "space_group": "P4/mmm", "lattice_lengths_A": [2.7, 2.7, 3.721], "face": "(100)", "cells_in_the_ending": 1, "outer_planes_before_relaxing": "Pd, Fe at 1.3 Å, Pd at 2.7 Å", "on_the_relaxed_bare_face": "each element's outermost atom lies at a depth of 0.0 Å for Pd and 1.3 Å for Fe", "note": "The lattice lengths are the unstrained crystal's, and the bare levels the strained film's.", "bare_work_function_eV": 4.47}, "fit": "3 cells of FePd(100) on 1 of InGaSb₂(100), with [011] along [010], in 28.4 Å² and 50 atoms; the film is strained by −1.7% and −4.2% in the plane and +3.2% along its normal", "values": {"electron_barrier_eV": 0.03, "hole_barrier_eV": 0.09, "work_of_separation_J_per_m2": 2.54, "shortest_distance_across_A": 2.52, "interface_dipole_eV": -0.03}, "standard_errors": {"electron_barrier_eV": 0.2, "hole_barrier_eV": 0.2, "interface_dipole_eV": 0.2}, "definitions": {"electron_barrier_eV": "The substrate's conduction edge less the Fermi level.", "hole_barrier_eV": "The Fermi level less the substrate's valence edge.", "work_of_separation_J_per_m2": "The energy to part the interface into two relaxed slabs, with the film still strained.", "shortest_distance_across_A": "The shortest distance between an atom of the substrate and one of the film.", "interface_dipole_eV": "How far joining raises the film's levels against the substrate's, from where a common vacuum level puts them.", "standard_errors": "Rough allowances for tied endings, a field in a slab, charge in r²SCAN's bands or a semimetal's gap on the k-mesh. They aren't statistical, and leave out the method's own error."}, "search": ["the learned potential PET-MAD, with D3's dispersion, relaxed 32 placings of 4 pairs of endings, and has a work of separation of 2.39 J/m² for this one", "InGaSb₂ ends, before relaxing and in one cell of its face, in GaSb, InSb at 2.2 Å", "FePd ends, before relaxing and in one cell of its face, in Pd, Fe at 1.3 Å, Pd at 2.7 Å", "InGaSb₂'s indices are on its ordered cell's axes, and its (100) is the (110) face of its parent zincblende", "FePd's (100) is (110) on the fcc-like axes that are often used for it", "the potential has no spin, and was given Cr in place of Fe", "in the search, magnetic FePd kept its bulk's structure throughout"], "other_endings": ["in the same DFT with FePd ending in Fe, Pd at 1.3 Å, Fe at 2.7 Å, which ranks 0.31 J/m² behind: electron barrier 0.04 eV, hole barrier 0.08 eV, dipole −0.73 eV and work of separation 2.01 J/m², with a bare work function of 3.78 eV for FePd and Fe–Ga nearest across (its joined cell's furthest atom, of Ga, moved 0.75 Å; less sure, for charge in r²SCAN's own bands)", "in the same DFT with InGaSb₂ ending in InSb, GaSb at 2.2 Å and FePd ending in Fe, Pd at 1.3 Å, Fe at 2.7 Å, which ranks 0.42 J/m² behind: electron barrier 0.03 eV, hole barrier 0.08 eV, dipole −0.57 eV and work of separation 1.90 J/m², with a bare ionisation energy of 4.44 eV for InGaSb₂, a bare work function of 3.78 eV for FePd and Fe–Sb nearest across (its joined cell's furthest atom, of In, moved 0.66 Å; less sure, for charge in r²SCAN's own bands)"], "bonding": "shortest distance across 2.52 Å (Pd–Ga, the film's atom first); contacts within 1.17 times their covalent radii and 0.7 Å of both atoms' shortest: Pd–Ga 14.1 per nm² at 2.52–2.67 Å, Pd–Sb 14.1 per nm² at 2.64–2.77 Å, Fe–Ga 3.5 per nm² at 2.77 Å, Fe–Sb 3.5 per nm² at 2.97 Å", "magnetism": ["bulk FePd is ferromagnetic, with 3.2 µB on Fe and 3.5 µB for each formula unit, which came lowest from 6 collinear starts in VASP's r²SCAN before it was relaxed, by 87 meV for each magnetic atom; longer and non-collinear orders weren't tried, and the real crystal's may differ", "in our DFT code's spheres, which differ from VASP's, its magnetic atoms nearest the interface have 3.2 to 3.3 µB on Fe, against 3.3 µB on Fe at the bare face; inside the slab they have 3.2 µB on Fe", "with spins started as in the bulk, the joined cell has 52.1 µB, and its parts 52.9"], "moments_of_the_structures_atoms_bohr_magnetons": [-0.0, -0.0, -0.0, -0.0, -0.0, -0.0, -0.0, -0.0, -0.0, -0.0, -0.0, -0.0, -0.0, -0.0, -0.0, -0.0, 0.01, 0.0, -0.02, -0.02, 3.31, 0.35, 3.2, 0.38, 3.22, 0.38, 3.19, 0.36, 3.22, 0.14, 3.31, 0.35, 3.2, 0.38, 3.21, 0.38, 3.21, 0.37, 3.28, 0.18, 3.31, 0.35, 3.2, 0.38, 3.22, 0.39, 3.19, 0.37, 3.24, 0.16], "structure": {"cell_A": [[4.445, 0.0, 0.0], [0.0, 6.388, 0.0], [0.0, 0.0, 48.0]], "symbols": "In Sb Ga Sb In Sb Ga Sb In Sb Ga Sb In Sb Ga Sb In Sb Ga Sb Fe Pd Fe Pd Fe Pd Fe Pd Fe Pd Fe Pd Fe Pd Fe Pd Fe Pd Fe Pd Fe Pd Fe Pd Fe Pd Fe Pd Fe Pd", "substrate_atoms": 20, "positions_from_the_learned_potential_A": [[4.44, 5.94, 7.57], [2.22, 4.46, 6.82], [2.23, 3.25, 9.2], [0.0, 1.75, 9.26], [0.0, 0.0, 11.48], [2.22, 4.68, 11.48], [2.22, 3.19, 13.7], [0.0, 1.71, 13.7], [0.0, 0.0, 15.92], [2.22, 4.68, 15.92], [2.22, 3.19, 18.14], [0.0, 1.71, 18.14], [0.0, 0.0, 20.37], [2.22, 4.68, 20.37], [2.22, 3.18, 22.57], [4.44, 1.71, 22.59], [4.43, 6.33, 24.74], [2.22, 4.64, 24.8], [1.93, 3.87, 27.33], [0.34, 1.51, 27.12], [1.88, 3.74, 41.18], [4.1, 3.74, 39.79], [1.88, 3.74, 38.4], [4.1, 3.74, 37.0], [1.88, 3.74, 35.61], [4.1, 3.74, 34.21], [1.88, 3.74, 32.82], [4.1, 3.74, 31.43], [1.88, 3.74, 30.03], [4.1, 3.74, 28.64], [3.36, 5.87, 41.18], [1.14, 5.87, 39.79], [3.36, 5.87, 38.4], [1.14, 5.87, 37.0], [3.36, 5.87, 35.61], [1.14, 5.87, 34.21], [3.36, 5.87, 32.82], [1.14, 5.87, 31.43], [3.36, 5.87, 30.03], [1.14, 5.87, 28.64], [0.39, 1.61, 41.18], [2.62, 1.61, 39.79], [0.39, 1.61, 38.4], [2.62, 1.61, 37.0], [0.39, 1.61, 35.61], [2.62, 1.61, 34.21], [0.39, 1.61, 32.82], [2.62, 1.61, 31.43], [0.39, 1.61, 30.03], [2.62, 1.61, 28.64]], "relaxed_positions_A": [[4.44, 5.94, 7.57], [2.22, 4.46, 6.82], [2.23, 3.25, 9.2], [0.0, 1.75, 9.26], [0.0, 0.0, 11.48], [2.22, 4.68, 11.48], [2.22, 3.19, 13.7], [0.0, 1.71, 13.7], [0.0, 0.0, 15.92], [2.22, 4.68, 15.92], [2.22, 3.19, 18.14], [0.0, 1.71, 18.14], [0.0, 0.0, 20.37], [2.22, 4.68, 20.37], [2.22, 3.19, 22.56], [4.44, 1.73, 22.57], [4.44, 6.35, 24.72], [2.22, 4.65, 24.78], [1.95, 3.89, 27.33], [0.29, 1.44, 27.14], [1.88, 3.74, 41.18], [4.1, 3.74, 39.79], [1.88, 3.74, 38.39], [4.1, 3.74, 37.0], [1.88, 3.74, 35.61], [4.1, 3.74, 34.21], [1.89, 3.74, 32.84], [4.11, 3.75, 31.45], [1.91, 3.76, 30.1], [4.13, 3.72, 28.59], [3.36, 5.87, 41.18], [1.14, 5.87, 39.79], [3.36, 5.87, 38.39], [1.14, 5.87, 37.0], [3.36, 5.87, 35.61], [1.14, 5.87, 34.21], [3.36, 5.87, 32.83], [1.14, 5.87, 31.47], [3.37, 5.86, 30.02], [1.16, 5.85, 28.69], [0.4, 1.61, 41.18], [2.62, 1.61, 39.79], [0.4, 1.61, 38.39], [2.62, 1.61, 37.0], [0.4, 1.61, 35.61], [2.62, 1.61, 34.21], [0.39, 1.62, 32.84], [2.61, 1.61, 31.44], [0.36, 1.61, 30.1], [2.56, 1.64, 28.63]], "largest_force_eV_per_A": 0.067}, "notes_on_the_results": {"warnings": ["r²SCAN inverts InGaSb₂'s bands, at least with spin–orbit coupling, so its shifts are those of its p and s levels at Γ, which were told apart once beforehand. Its edges are less sure for that.", "The Fermi level has reached r²SCAN's own conduction band, whose carriers hold it back, so the barriers are less sure. The edges are read just behind the relaxed atoms."]}, "run_times": ["structure search with the learned potential PET-MAD and D3 (50 atoms): 93 s on 16 vCPUs (Intel Xeon).", "r²SCAN+rVV10 potentials and edges of a bulk crystal in our DFT code (4 atoms): 4 s on 16 vCPUs (AMD EPYC).", "HSE06 band edges of a bulk crystal in our DFT code (4 atoms): 6 s on 16 vCPUs (AMD EPYC).", "r²SCAN+rVV10 relaxation of a slab in our DFT code, 7 runs (20 to 50 atoms): 55 to 939 s each on 16 vCPUs (AMD EPYC, Intel Xeon).", "r²SCAN+rVV10 single point of a slab in our DFT code, 7 runs (20 to 50 atoms): 29 to 459 s each on 16 vCPUs (AMD EPYC, Intel Xeon)."]}